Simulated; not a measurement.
{"formula": "FrCu3SeS", "space_group": "P3m1", "property": "orbital make-up of the electronic states", "method": {"name": "r²SCAN+rVV10, with Löwdin's projections of the states", "program": "our DFT code", "known_error": "In our tests on 61 crystals, our DFT code and VASP agreed within 0.05 eV on a centre and 1 point on a share nine times in ten, but another choice of orbitals often changes a share by 10 to 60% of itself, and typically moves a centre by 0.1 eV, or by 0.3 for an early metal's d and 0.7 for a metal's p."}, "notes": ["Our DFT code projects the states on free atoms' orbitals, made orthogonal by Löwdin's method, and our own script averages over energy, so counts and shares are approximate.", "A shell's centre is the mean energy of the middle 80% of its filled states, over all its element's atoms, and its marks are the means around their 10% and 90% points. Its count includes its share of the bonds, so a formally empty shell has one too.", "Energies are from the valence-band top, and states are counted down to −12 eV, or −17 for Se 4p and S 3p. A shell may have gaps between its marks, so its centre is a mean and needn't be a level. Weight in a distant band can pull a mark far out, and the centre too.", "The shares of the highest filled and the lowest empty state are means over any states that are degenerate with them. Those within 0.3 eV can differ, since a flatter band nearby can outweigh that state.", "These states are calculated without spin–orbit coupling, which would split Se 4p.", "The remaining notes are on the crystal's structure and ground state.", "Nearly all the compounds of Fr from which the hull is built are copies of like elements' compounds, so a missing competing phase is likelier than usual.", "r²SCAN+rVV10 puts Cu's and Ag's filled d levels too high, so such a compound's gap is typically 0.6 to 1.1 eV too narrow, and can close."], "caution": "Some of these results are doubtful; see the notes after them.", "structure": {"cell": {"a": 5.294, "c": 7.027}, "sites": [["Fr", "1a", 0, 0, 0], ["Cu", "3d", 0.5002, 0.4998, 0.4745], ["Se", "1b", "1/3", "2/3", 0.7153], ["S", "1c", "2/3", "1/3", 0.2571]], "relaxed_in": "r²SCAN+rVV10", "starting_structure": "a guess, made by putting other elements into another crystal's structure, with its cell estimated from like compounds, by learned potentials and a fit to DFT's volumes"}, "values": {"filled_shells": {"Cu 3d": {"electrons_per_atom": 9.7, "centre_eV": -2.11, "lower_mark_eV": -3.7, "upper_mark_eV": -1.2}, "Se 4p": {"electrons_per_atom": 4.9, "centre_eV": -3.08, "lower_mark_eV": -5.1, "upper_mark_eV": -0.9}, "S 3p": {"electrons_per_atom": 5.0, "centre_eV": -3.51, "lower_mark_eV": -5.4, "upper_mark_eV": -1.0}}, "shares_within_0.3_eV_of_the_valence_band_top_percent": {"Cu 3d": 57, "Se 4p": 19, "S 3p": 15, "the rest": 9}, "shares_within_0.3_eV_of_the_conduction_band_bottom_percent": {"Se 4p": 4, "Cu 3d": 2, "S 3p": 2, "the rest": 92}, "shares_of_the_highest_filled_state_percent": {"Cu 3d": 56, "Se 4p": 20, "S 3p": 17, "the rest": 7}, "shares_of_the_lowest_empty_state_percent": {"Se 4p": 4, "Cu 3d": 2, "the rest": 93}}, "ground_state": {"method": "r²SCAN+rVV10", "program": "our DFT code", "energy_above_hull_meV_per_atom": 46, "magnetic_order": "none"}, "notes_on_the_results": {"notes": ["The rest of the states lies in shells that aren't named, such as most elements' outer s, or in no orbital, as between the atoms. At the conduction-band bottom it is so large that the named shells are a poor description. Most metals' empty p shells aren't projected on, so their neighbours' counts and shares take in part of that weight."]}, "run_times": {"this_property": ["Our DFT code, r²SCAN+rVV10 single point with density of states (6 atoms, 144 k-points, 1,152-point k-mesh for the density of states): 33 s on 16 vCPUs (Intel Xeon)."]}}